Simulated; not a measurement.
{"formula": "CuNiCo4Se8", "space_group": "F-43m", "property": "magnetic ground state among collinear orders", "method": {"name": "r²SCAN", "program": "dft", "known_error": "On metals of V to Ni other than oxides and halides in our tests, it told rightly whether a magnet has a net moment or is an antiferromagnet in 82 of 96, made strong magnets' net moments 14% too large on average, and gave moments to 13 of 22 that have no magnetic order. Its competing phases and elements may have used any of our builds. Put on one zero, their energies agreed within 0.13 meV per atom in nine of ten, but about one magnetic run in fifty ended in another state."}, "caution": "Some of these results are doubtful; see the notes after them.", "structure": {"cell": {"a": 9.893}, "sites": [["Cu", "4a", 0, 0, 0], ["Ni", "4c", 0.25, 0.25, 0.25], ["Co", "16e", 0.6253, 0.6253, 0.6253], ["Se", "16e", 0.3842, 0.3842, 0.3842], ["Se", "16e", 0.8632, 0.8632, 0.8632]], "relaxed_in": "r²SCAN", "starting_structure": "a guess, made by putting other elements into another crystal's structure, and relaxing or resizing it with learned potentials"}, "values": {"magnetic_order": "none", "kind_of_order_is_decided_in_this_method": true, "net_moment_μB_per_formula_unit": 0.0}, "ground_state": {"method": "r²SCAN", "program": "dft", "energy_above_hull_meV_per_atom": 4}, "notes_on_the_results": {"notes": ["Weak moments appear on a coarse mesh of k-points, but not on the finest. That is from parallel spins. Another start keeps up to 0.27 μB on an atom in its final run, but isn't counted as lower."]}}